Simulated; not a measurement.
{"material": "amorphous Al₄₁Sr₃₀Si₂₉ oxide", "family": "silicate, aluminate and oxynitride glasses", "design": {"Al": 41, "Mg": 0, "Sr": 30, "La": 0, "Y": 0, "Sc": 0, "Ta": 0, "Ti": 0, "nitrogen": 0}, "nominal_atomic_percent": {"Al": 16.43, "Sr": 12.02, "Si": 11.62, "O": 59.92}, "method": "One small cell of this glass, which a learned potential quenched from the melt. r²SCAN in the DFT code relaxed the atoms without spin, in a cell whose volume the potential had set, and HSE06 was run on the result. A gap lies between a cell's highest filled and lowest empty levels at Γ, so tail and defect states count. The formation energy is from the elements' crystals and O₂ and N₂ molecules, with no correction. The quench is many orders of magnitude faster than any real melt's, and the glass has no hydrogen or pores, so a deposited film may be denser or lighter. This composition may crystallise or unmix when it is really melted.", "check_against_measurements": "None of these values has been checked against measurements.", "atoms_in_the_cell": {"Al": 14, "O": 49, "Si": 9, "Sr": 10}, "shows_crystalline_order": false, "formation_energy_ev_per_atom": -3.189, "r2scan_gap_ev": 4.105, "hse06_gap_ev": 5.153, "relaxation": {"converged": true, "steps": 7, "energy_change_ev": -0.083, "largest_force_left_ev_per_angstrom": 0.032}, "structure_from_the_learned_potential": {"cubic_cell_side_angstrom": 10.547, "positions_angstrom": {"Al": [[8.222, 5.497, 9.732], [6.203, 7.298, 5.824], [1.956, 3.486, 7.974], [2.293, 6.008, 9.679], [0.77, 6.525, 4.806], [8.787, 5.479, 6.41], [6.668, 10.483, 6.42], [4.414, 8.222, 3.634], [4.114, 0.304, 4.947], [3.055, 2.956, 3.575], [0.238, 3.565, 5.163], [9.143, 8.414, 6.174], [4.856, 0.115, 9.183], [4.775, 2.975, 0.584]], "O": [[4.869, 9.235, 2.229], [7.635, 4.23, 6.22], [5.861, 7.357, 4.11], [7.283, 1.762, 6.364], [3.402, 6.963, 2.956], [10.506, 8.078, 5.11], [1.975, 6.282, 0.814], [3.642, 3.235, 1.905], [3.908, 6.589, 9.225], [7.992, 7.008, 6.002], [4.512, 1.538, 10.175], [8.166, 4.931, 0.966], [2.303, 6.118, 5.654], [2.004, 1.803, 8.466], [1.286, 10.511, 6.674], [5.015, 4.476, 10.237], [6.689, 6.284, 9.229], [9.336, 5.657, 8.106], [6.467, 2.773, 1.166], [3.715, 1.093, 6.479], [6.226, 0.413, 8.173], [9.075, 2.405, 1.1], [3.407, 4.143, 7.159], [1.774, 4.369, 9.469], [5.414, 6.903, 0.873], [9.654, 8.263, 7.86], [1.348, 3.341, 3.829], [5.937, 8.735, 6.775], [3.295, 10.111, 8.523], [9.48, 0.025, 2.277], [10.147, 5.267, 5.291], [8.397, 9.96, 6.268], [7.891, 3.637, 9.47], [3.469, 9.191, 4.776], [0.894, 1.382, 1.117], [9.388, 6.948, 10.13], [5.837, 0.175, 4.834], [9.441, 0.244, 10.084], [3.219, 1.199, 3.713], [0.676, 3.313, 6.812], [0.799, 6.432, 3.052], [3.932, 4.185, 4.547], [5.222, 9.274, 10.208], [7.301, 8.815, 1.184], [7.01, 3.022, 3.914], [1.571, 8.719, 2.005], [9.392, 2.503, 5.025], [1.226, 6.977, 8.663], [4.907, 6.074, 6.244]], "Si": [[5.735, 8.538, 1.025], [9.896, 0.916, 0.951], [7.801, 2.861, 5.29], [2.517, 0.618, 7.497], [3.612, 5.116, 5.86], [5.251, 6.069, 9.982], [10.174, 6.999, 8.689], [2.009, 7.156, 2.183], [7.865, 3.363, 0.553]], "Sr": [[5.858, 3.068, 7.89], [0.951, 10.291, 4.187], [5.773, 5.042, 3.01], [7.11, 0.775, 2.833], [9.859, 1.245, 7.585], [7.693, 9.14, 9.192], [0.95, 3.848, 1.306], [2.921, 0.16, 1.161], [9.553, 8.118, 1.805], [3.354, 8.041, 7.17]]}}, "structure_relaxed_by_dft": {"cubic_cell_side_angstrom": 10.547, "positions_angstrom": {"Al": [[8.185, 5.467, 9.744], [6.192, 7.332, 5.807], [1.965, 3.503, 7.974], [2.298, 5.995, 9.695], [0.759, 6.515, 4.817], [8.769, 5.486, 6.414], [6.669, 10.487, 6.406], [4.429, 8.233, 3.62], [4.151, 0.303, 4.928], [3.066, 2.95, 3.602], [0.238, 3.565, 5.175], [9.158, 8.416, 6.21], [4.867, 0.125, 9.173], [4.77, 2.964, 0.604]], "O": [[4.843, 9.238, 2.196], [7.619, 4.234, 6.22], [5.903, 7.39, 4.079], [7.262, 1.759, 6.328], [3.419, 6.95, 2.977], [10.515, 8.077, 5.134], [1.993, 6.281, 0.831], [3.648, 3.248, 1.931], [3.907, 6.578, 9.215], [7.986, 7.025, 6.01], [4.511, 1.539, 10.18], [8.089, 4.92, 0.982], [2.287, 6.108, 5.651], [2.075, 1.828, 8.449], [1.33, 10.543, 6.657], [5.005, 4.486, 10.294], [6.67, 6.258, 9.227], [9.319, 5.632, 8.114], [6.459, 2.723, 1.162], [3.776, 1.087, 6.472], [6.235, 0.433, 8.164], [9.058, 2.4, 1.117], [3.414, 4.171, 7.167], [1.768, 4.359, 9.489], [5.396, 6.925, 0.863], [9.641, 8.239, 7.896], [1.36, 3.35, 3.844], [5.91, 8.763, 6.753], [3.309, 10.12, 8.513], [9.493, 10.546, 2.25], [10.13, 5.268, 5.295], [8.41, 9.96, 6.294], [7.877, 3.616, 9.486], [3.481, 9.196, 4.764], [0.887, 1.378, 1.074], [9.38, 6.895, 10.163], [5.869, 0.145, 4.794], [9.424, 0.27, 10.07], [3.223, 1.192, 3.716], [0.669, 3.316, 6.828], [0.801, 6.433, 3.062], [3.949, 4.18, 4.569], [5.258, 9.291, 10.187], [7.3, 8.812, 1.176], [6.992, 3.051, 3.91], [1.573, 8.706, 2.026], [9.377, 2.526, 5.021], [1.208, 6.957, 8.694], [4.877, 6.131, 6.2]], "Si": [[5.731, 8.554, 1.011], [9.889, 0.91, 0.94], [7.79, 2.874, 5.281], [2.563, 0.644, 7.477], [3.613, 5.133, 5.862], [5.242, 6.064, 9.992], [10.153, 6.962, 8.72], [2.02, 7.145, 2.204], [7.844, 3.349, 0.567]], "Sr": [[5.848, 3.035, 7.865], [1.025, 10.259, 4.182], [5.74, 5.063, 2.992], [7.128, 0.788, 2.826], [9.866, 1.253, 7.581], [7.705, 9.182, 9.205], [0.984, 3.833, 1.32], [2.866, 0.1, 1.055], [9.527, 8.095, 1.835], [3.336, 8.066, 7.152]]}}, "run_times": ["a learned potential's quench at 7 K/ps in LAMMPS, 4 melts to a run, 4 runs (399 to 402 atoms): 3,981 to 4,744 s each on 4 vCPUs (AMD EPYC).", "a learned potential's quench of 6 small cells in LAMMPS (82 atoms): 264 s on 4 vCPUs (AMD EPYC).", "r²SCAN relaxation, 5 runs (78 to 82 atoms): 28 to 59 s each on 16 vCPUs (Intel Xeon).", "r²SCAN single point, 5 runs (78 to 82 atoms): 12 to 19 s each on 16 vCPUs (Intel Xeon).", "HSE06 single point, 5 runs (78 to 82 atoms): 28 to 37 s each on 16 vCPUs (Intel Xeon)."]}